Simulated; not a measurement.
{"property": "local vibrational modes of a defect", "host": "wurtzite AlN", "formula": "AlN", "defect": "B on a site of Al paired with Mg on a site of Al", "symbol": "B_Al–Mg_Al", "charge": "-1", "space_group_of_the_host": "P6_3mc", "series": ["Local modes of B on a site of Al paired with another defect, in wurtzite AlN", "Local modes of B_Al–Mg_Al in wurtzite AlN, by charge", "Local modes of B_Al–Mg_Al(-1) across hosts"], "method": "Every value is calculated by DFT, and not measured, in the plane-wave PAW program VASP 6.6.1, and is in the meta-GGA r²SCAN unless it's under another method's name. The cell has 72 sites, on the lattice of r²SCAN in our DFT code, with one mean-value k-point, a cutoff of 500 eV and the PAW files Al, B_GW, Mg and N_GW_new. Its charge has a uniform background, and its forces no correction for that. Each run began with a rough one in PBEsol, from neutral atoms, whose mismatch in charge can set off a BRMIX warning there. The form and spin that it starts from were the lowest at this charge in HSE06, in a search of many sites, shapes and spins in our DFT code, on an earlier build, in which this charge is stable for some Fermi levels. That leaves out states whose carrier spreads into the host's bands. Such a search misses a lower form in about 4% of cases. r²SCAN relaxed that start, and moved the light atom (B#1) by ±0.02 Å along three axes. The other force constants began as the perfect supercell's in r²SCAN, with guessed springs for new bonds. Those that a local mode needs were then calculated, by further moves along it, until at least 95% of it lay along calculated moves. That analysis is by our own code. To compare methods, the screened hybrid HSE06 and the GGAs PBEsol and RPBE were each set to relax the defect in that cell, and to move one light atom there along its stiffest axis. All keep that one lattice. Each method's own would change its values. There is no dispersion term, spin–orbit coupling, temperature or zero-point expansion of the lattice.", "lab_check": "For modes of heavier atoms, r²SCAN passed a check against 45 measured lines in semiconductors, with none in an oxide. It found no mode for one. Its harmonic values of the rest were 2.0% off on average and 9% at worst, and its changes between defects in one host were 8% off, with the right sign in 269 of the 270 that were over 3%. HSE06 was about 2% off, and PBEsol and RPBE 3 to 4% too low. Over both H and heavier atoms, 45 isotope shifts were 4.6% off. Most of the measured lines were read in abstracts, reviews and tables, and no mode in a gap of the host's bands was among them.", "known_error": "In 95 defects in oxides, nitrides and other crystals with wide gaps, a cell of about twice this size changed local modes by 0.5% on average and 2.6% at most, but for one that relaxed otherwise. A 2×2×2 k-mesh changed those of about 120 defects by 0.2% on average and 3% at most. Harder PAW files at 950 eV changed 115 defects' modes by 0.5% on average and 7% at most. Moving every atom changed three defects' by at most 0.2%. A mode near a band's edge can count as local in one cell and not in another, and one can be missed if it's weakly localised, above all in a gap, or if it lies mostly on a displaced neighbour. Under 1,000 cm⁻¹ HSE06's values, which come from its forces, are now and then rough. ", "definitions": "A local mode here lies outside the perfect crystal's phonon bands (over 1% above their top, or in a gap and 2.5% clear of them), and has at least 30% of its kinetic energy on the light atoms and their neighbours. The defect's other atoms may have modes of their own, which are given apart, and only where they were calculated and lie over 2% above the bands. The point group is that of the atoms within about 3 Å of the defect, to 0.05 Å. Modes that it makes degenerate are given as one, at their mean, since the cell's shape and its k-points can split them, and can lower the point group too. Wavenumbers are harmonic unless they're called anharmonic, and are for each element's commonest isotope. Whether a mode shows in infrared absorption or Raman scattering isn't calculated. A light atom's force constants and own wavenumbers are with every other atom held, along its three principal axes, and aren't lines of a spectrum. Its quartiles are those of the wavenumbers among which its kinetic energy along that axis is shared once all atoms move. Inside the host's bands these are rough, since they rest mostly on the perfect crystal's force constants, and are no sharp lines. A small v is a vacancy.", "structure_in_r²SCAN": {"shape": "One Mg lies on a 4-fold site of Al, with 4 N at 2.01 to 2.07 Å. One B lies on a 4-fold site of Al, with 4 N at 1.59 to 1.73 Å. Those two atoms are 3.06 Å apart.", "point_group": "C1", "atoms_Å": {"B#1": "0.000 0.000 0.000", "N#2": "-1.318 -0.678 -0.565", "N#3": "0.032 -0.015 1.691", "N#4": "0.061 1.610 -0.532", "N#5": "1.423 -0.826 -0.540", "Mg#6": "-1.483 -2.675 -0.027"}, "largest_force_left_eV/Å": 0.006}, "electrons_in_r²SCAN": {"net_spin_μB": 0, "least_gap_within_one_spin_at_the_k_point_eV": 5.49, "energies_of_other_net_spins_above_it_unrelaxed_eV": {"2 μB": 5.58}}, "top_of_the_host's_phonon_bands_in_r²SCAN": "898 cm⁻¹, from the force constants of a perfect cell of 160 sites. Those lack the long-range field of the longest longitudinal optical waves, which may lie higher, or in a gap. Without that field a gap among the optical bands can also close, and a mode in it then isn't listed.", "local_modes": "In r²SCAN none was found about B#1, whose motion is shared among the host's own modes, or only weakly localised.", "light_atoms_in_r²SCAN": [{"atom": "B#1", "neighbours_Å": {"N#2": 1.586, "N#3": 1.691, "N#4": 1.696, "N#5": 1.731}, "principal_axes": [{"axis": "-0.77 -0.48 -0.41", "force_constant_eV/Å²": 19.5, "own_wavenumber_cm⁻¹": 694, "quartiles_cm⁻¹": [570, 720, 870]}, {"axis": "-0.27 -0.34 0.90", "force_constant_eV/Å²": 14.2, "own_wavenumber_cm⁻¹": 593, "quartiles_cm⁻¹": [500, 530, 700]}, {"axis": "-0.58 0.81 0.13", "force_constant_eV/Å²": 12.8, "own_wavenumber_cm⁻¹": 562, "quartiles_cm⁻¹": [440, 480, 690]}]}], "own_wavenumber_of_B#1_along_its_stiffest_axis": {"by_method_cm⁻¹": {"r²SCAN": 694, "HSE06": 718, "PBEsol": 706, "RPBE": 703}, "methods'_range_as_%_of_their_mean": 3.5}, "bonds_by_method_Å": {"B#1–N#2": {"r²SCAN": 1.586, "HSE06": 1.588, "PBEsol": 1.587, "RPBE": 1.589}}, "host_crystal": {"primitive_cell_Å": ["3.1071 0.0000 0.0000", "-1.5536 2.6908 0.0000", "0.0000 0.0000 4.9789"], "supercell_matrices": {"72 sites": [[-3, -1, -1], [3, 1, -1], [0, -3, 1]]}}, "run_times": ["r²SCAN relaxation, force constants and local modes, in VASP, in the small cell (72 atoms): 2,392 s on 16 vCPUs (AMD EPYC).", "HSE06 relaxation and displacements, in VASP, in the small cell (72 atoms): 533 s on 16 vCPUs (AMD EPYC).", "PBEsol relaxation and displacements, in VASP, in the small cell (72 atoms): 118 s on 16 vCPUs (AMD EPYC).", "RPBE relaxation and displacements, in VASP, in the small cell (72 atoms): 130 s on 16 vCPUs (AMD EPYC).", "r²SCAN single point at another spin, in VASP, in the small cell (72 atoms): 202 s on 16 vCPUs (AMD EPYC)."]}